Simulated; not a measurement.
{"formula": "Sc3Ni2Sn4", "space_group": "C2/m", "property": "orbital make-up of the electronic states", "method": {"name": "r²SCAN, with Löwdin's projections of the states", "program": "our DFT code", "known_error": "In our tests on 61 crystals, our DFT code and VASP agreed within 0.05 eV on a centre and 1 point on a share nine times in ten, but another choice of orbitals often changes a share by 10 to 60% of itself, and typically moves a centre by 0.1 eV, or by 0.3 for an early metal's d and 0.7 for a metal's p."}, "notes": ["Our DFT code projects the states on free atoms' orbitals, made orthogonal by Löwdin's method, and our own script averages over energy, so counts and shares are approximate.", "A shell's centre is the mean energy of the middle 80% of its filled states, over all its element's atoms, and its marks are the means around their 10% and 90% points. Its count includes its share of the bonds, so a formally empty shell has one too.", "Energies are from the Fermi level, and states are counted down to −12 eV, or −17 for Sc 3d, Sn 5s and Sn 5p. A shell may have gaps between its marks, so its centre is a mean and needn't be a level. Weight in a distant band can pull a mark far out, and the centre too.", "Densities of states are of both spins, and are converged to about 5%, except beside narrow peaks and in dips. Those at the Fermi level are averaged over about 0.1 eV, so beside a steep edge they take in its tail.", "The rest of the states lies in shells that aren't named, such as most elements' outer s, or in no orbital, as between the atoms. Most metals' empty p shells aren't projected on, so their neighbours' counts and shares take in part of that weight.", "The d shell of Sc is wide enough to take in part of the neighbours' states, so its weight in the filled states and at the Fermi level can be too high.", "These states are calculated without spin–orbit coupling, which would split Sn 5p."], "values": {"filled_shells": {"Sc 3d": {"electrons_per_atom": 1.9, "centre_eV": -1.87, "lower_mark_eV": -5.7, "upper_mark_eV": -0.3}, "Ni 3d": {"electrons_per_atom": 8.9, "centre_eV": -1.95, "lower_mark_eV": -3.1, "upper_mark_eV": -0.8}, "Sn 5s": {"electrons_per_atom": 1.4, "centre_eV": -7.85, "lower_mark_eV": -9.9, "upper_mark_eV": -3.7}, "Sn 5p": {"electrons_per_atom": 3.1, "centre_eV": -3.01, "lower_mark_eV": -6.3, "upper_mark_eV": -0.9}}, "states_at_the_fermi_level_per_eV_per_atom": 0.51, "mean_states_per_eV_per_atom_in_ranges_from_the_fermi_level": {"−1.5 to 0 eV": 0.82, "−0.3 to 0 eV": 0.47, "0 to 0.3 eV": 0.51, "0 to 1.5 eV": 0.53}, "shares_at_the_fermi_level_percent": {"Sc 3d": 45, "Ni 3d": 27, "Sn 5p": 21, "Sn 5s": 1, "the rest": 5}, "states_at_the_fermi_level_per_eV_per_atom_of_its_element": {"Sc 3d": 0.69, "Ni 3d": 0.63, "Sn 5s": 0.016, "Sn 5p": 0.24}}, "structure": {"cell": {"a": 10.972, "b": 4.237, "c": 8.202, "beta": 106}, "sites": [["Sc", "2a", 0, 0, 0], ["Sc", "4i", 0.3655, 0, 0.3186], ["Ni", "4i", 0.2925, 0, 0.6025], ["Sn", "4i", 0.0774, 0, 0.378], ["Sn", "4i", 0.302, 0, 0.9162]], "relaxed_in": "r²SCAN", "starting_structure": "a guess, made by putting other elements into a known structure and scaling its cell"}, "ground_state": {"method": "r²SCAN", "program": "our DFT code", "energy_above_hull_meV_per_atom": 40, "magnetic_order": "none"}, "notes_on_the_results": {"notes": ["Within 1.5 eV of the Fermi level the density of states, per eV and atom and averaged over about 0.1 eV, is highest (1.41) at the lower end of that range. Within 1.5 eV of the Fermi level it is lowest (0.37) at +0.45 eV."]}, "run_times": {"this_property": ["Our DFT code, r²SCAN single point with density of states (9 atoms, 405 k-points, 2,601-point k-mesh for the density of states): 46 s on 16 vCPUs (AMD EPYC)."]}}